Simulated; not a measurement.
{"material": "P6₃mc CdSe(10-10) on R3m MoS₂(0001)", "family": "junctions of semiconductors and insulators", "design": {"substrate": "MoS2 R3m", "film": "CdSe", "fit": 1}, "method": "One abrupt interface between two stoichiometric slabs in vacuum, at 0 K, with the film strained to the substrate. Indices are on the axes of each space group's standard setting. Each crystal was relaxed beforehand in r²SCAN+rVV10 in VASP. The learned potential PET-MAD ranked its faces and endings, and with D3 chose the arrangement, and but for magnetic metals and some other magnets set the film's thinning and inner displacements and each slab's far face, which DFT holds as they are. r²SCAN+rVV10 in our DFT code (PAW, 480 eV, dipole correction) relaxed up to 6 Å on each side of the interface, and the same atoms of each slab alone, for up to three pairs of endings. The values are those of the pair with the highest work of separation less the cost of its two cuts, which is the potential's less what the bare slabs gain in DFT. Band edges are those of the unstrained bulk crystals in HSE06, plus any spin–orbit shift from r²SCAN in VASP, lined up by the atoms' potentials in each slab's middle, and followed to the interface along any field there.", "check_against_measurements": {"summary": "The valence offsets were compared with published measurements on 103 pairs, whatever face was measured, and the conduction offsets on 40, many of them derived from measured gaps. They were 0.91 and 0.93 eV off (root mean square). Half of the valence offsets were within 0.38 eV, but 19 missed by over 1 eV, and the worst by 3.9 eV. Sorted afterwards, those with a face that is said to be made neutral by a partly filled plane, or with a warning of a field, did no better than predicting no change, and those with a gap of over 6 eV were about 1.2 eV off. The work and the dipole are unchecked. About a fifth of the library was added after this comparison: most of its magnets, ordered alloys and semimetals, every crystal of over 24 atoms, and those with Pr, Nd or a noble gas.", "properties": {"valence offset": {"bar": "missed, with a mean error in a change of 0.92 eV, against a bar of 0.35 and 1.76 for predicting no change", "least_change_taken_as_resolved": "0.95 eV"}, "conduction offset": {"bar": "missed, with a mean error in a change of 0.70 eV, against a bar of 0.35 and 1.42 for predicting no change", "least_change_taken_as_resolved": "0.95 eV"}}}, "known_limit": "Our DFT code often warns that a k-mesh, which is shifted off Γ, lacks the crystal's symmetry. For 107 bulk crystals with that warning, the HSE06 gaps were within 0.1 eV of VASP's. Its effect on the slabs is untested.", "warnings": ["Nothing tests how far the two crystals would react in time, or whether this interface could be grown. Other faces, endings or oxygen contents can give very different values."], "substrate": {"formula": "MoS2", "space_group": "R3m", "lattice_lengths_A": [3.178, 3.178, 18.608], "face": "(0001)", "cells_in_the_ending": 1, "outer_planes_before_relaxing": "S, Mo at 1.6 Å", "on_the_relaxed_bare_face": "each element's outermost atom lies at a depth of 0.0 Å for S and 1.6 Å for Mo", "hse06_gap_eV": 1.41, "r2scan_rvv10_gap_without_spin_orbit_coupling_eV": 1.02, "spin_orbit_coupling_included": true, "bare_ionisation_energy_eV": 5.74, "bare_electron_affinity_eV": 4.33}, "film": {"formula": "CdSe", "space_group": "P6_3mc", "lattice_lengths_A": [4.328, 4.328, 7.049], "face": "(10-10)", "cells_in_the_ending": 1, "outer_planes_before_relaxing": "CdSe, CdSe at 1.2 Å", "on_the_relaxed_bare_face": "each element's outermost atom lies at a depth of 0.0 Å for Se and 0.9 Å for Cd", "note": "The lattice lengths are the unstrained crystal's, and the bare levels the strained film's.", "hse06_gap_eV": 1.46, "r2scan_rvv10_gap_without_spin_orbit_coupling_eV": 1.08, "spin_orbit_coupling_included": true, "bare_ionisation_energy_eV": 6.21, "bare_electron_affinity_eV": 4.76}, "fit": "2 cells of CdSe(10-10) on 7 of MoS₂(0001), with [1-213] along [41-50], in 61.2 Å² and 132 atoms; the film is strained by +3.3% and −2.9% in the plane and +0.1% along its normal", "values": {"valence_offset_eV": -0.41, "conduction_offset_eV": -0.37, "work_of_separation_J_per_m2": 0.26, "shortest_distance_across_A": 3.34, "interface_dipole_eV": 0.06, "alignment": "staggered (type II), with the lower conduction edge in CdSe and the higher valence edge in MoS₂"}, "standard_errors": {}, "definitions": {"valence_offset_eV": "The film's valence edge less the substrate's.", "conduction_offset_eV": "The film's conduction edge less the substrate's.", "work_of_separation_J_per_m2": "The energy to part the interface into two relaxed slabs, with the film still strained.", "shortest_distance_across_A": "The shortest distance between an atom of the substrate and one of the film.", "interface_dipole_eV": "How far joining raises the film's levels against the substrate's, from where a common vacuum level puts them."}, "search": ["the learned potential PET-MAD, with D3's dispersion, relaxed 32 placings, and has a work of separation of 0.29 J/m² for this one", "MoS₂ ends, before relaxing and in one cell of its face, in S, Mo at 1.6 Å", "CdSe ends, before relaxing and in one cell of its face, in CdSe, CdSe at 1.2 Å"], "other_endings": [], "bonding": "shortest distance across 3.34 Å (Se–S, the film's atom first); contacts within 1.17 times their covalent radii and 0.7 Å of both atoms' shortest: none", "structure": {"cell_A": [[-1.589, 8.256, 0.0], [-6.355, -5.504, 0.0], [0.0, 0.0, 60.48]], "symbols": "S Mo S S Mo S S Mo S S Mo S S Mo S S Mo S S Mo S S Mo S S Mo S S Mo S S Mo S S Mo S S Mo S S Mo S S Mo S S Mo S S Mo S S Mo S S Mo S S Mo S S Mo S S Mo S S Mo S S Mo S S Mo S S Mo S S Mo S S Mo S Cd Se Cd Se Cd Se Cd Se Cd Se Cd Se Cd Se Cd Se Cd Se Cd Se Cd Se Cd Se Cd Se Cd Se Cd Se Cd Se Cd Se Cd Se Cd Se Cd Se Cd Se Cd Se Cd Se Cd Se", "substrate_atoms": 84, "positions_from_the_learned_potential_A": [[-3.18, -1.83, 7.82], [-3.18, 0.01, 9.38], [-3.18, -1.82, 10.93], [-4.77, -2.75, 13.97], [-4.77, -0.92, 15.52], [-4.77, -2.75, 17.08], [-4.77, -0.92, 20.17], [-3.18, -1.83, 21.72], [-4.77, -0.92, 23.28], [-3.17, -1.85, 26.31], [-3.17, -0.01, 27.86], [-3.17, -1.84, 29.41], [-4.77, 0.93, 7.82], [-4.77, 2.76, 9.38], [-4.77, 0.93, 10.93], [-6.36, 0.0, 13.97], [-6.36, 1.83, 15.52], [-6.36, 0.0, 17.08], [-6.36, 1.83, 20.17], [-4.77, 0.92, 21.72], [-6.36, 1.83, 23.28], [-4.76, 0.9, 26.31], [-4.77, 2.74, 27.86], [-4.76, 0.91, 29.42], [-1.59, 0.93, 7.82], [-1.59, 2.76, 9.38], [-1.59, 0.93, 10.93], [-3.18, 0.0, 13.97], [-3.18, 1.83, 15.52], [-3.18, 0.0, 17.08], [-3.18, 1.83, 20.17], [-1.59, 0.92, 21.72], [-3.18, 1.83, 23.28], [-1.58, 0.91, 26.31], [-1.59, 2.74, 27.87], [-1.58, 0.91, 29.43], [-3.18, 3.68, 7.82], [-3.18, 5.51, 9.38], [-3.18, 3.68, 10.93], [-4.77, 2.75, 13.97], [-4.77, 4.59, 15.52], [-4.77, 2.75, 17.08], [-4.77, 4.59, 20.17], [-3.18, 3.67, 21.72], [-4.77, 4.59, 23.28], [-3.17, 3.66, 26.31], [-3.17, 5.49, 27.86], [-3.19, 3.66, 29.41], [-6.36, 3.68, 7.82], [-4.77, -2.74, 9.38], [-6.36, 3.68, 10.93], [-0.0, 0.0, 13.97], [-6.36, -3.67, 15.52], [-7.94, 2.75, 17.08], [-6.36, -3.67, 20.17], [-6.36, 3.67, 21.72], [-6.36, -3.67, 23.28], [-6.35, 3.65, 26.3], [-4.76, -2.77, 27.86], [-6.36, 3.65, 29.4], [-6.36, -1.83, 7.82], [-6.36, 0.01, 9.38], [-6.36, -1.82, 10.93], [-1.59, 2.75, 13.97], [-1.59, 4.59, 15.52], [-1.59, 2.75, 17.08], [-1.59, 4.59, 20.17], [-6.36, -1.83, 21.72], [-1.59, 4.59, 23.28], [-6.35, -1.84, 26.31], [-6.35, -0.02, 27.87], [-6.34, -1.85, 29.41], [-1.59, 6.43, 7.82], [-0.0, 0.01, 9.38], [-1.59, 6.43, 10.93], [-3.18, 5.5, 13.97], [-1.59, -0.92, 15.52], [-3.18, 5.5, 17.08], [-1.59, -0.92, 20.17], [-1.59, 6.42, 21.72], [-1.59, -0.92, 23.28], [-1.58, 6.4, 26.31], [-1.59, 8.24, 27.86], [-1.58, 6.4, 29.43], [-1.93, 2.3, 51.8], [-2.71, 0.05, 52.66], [-4.94, 0.05, 51.28], [-5.84, -2.55, 51.17], [-6.14, -3.43, 48.66], [-0.66, -0.44, 48.76], [-2.95, -0.63, 47.45], [-3.82, -3.16, 47.43], [-1.75, 2.8, 44.96], [-2.63, 0.28, 44.98], [-4.94, 0.05, 43.7], [-5.81, -2.48, 43.68], [-6.12, -3.39, 41.21], [-0.65, -0.41, 41.23], [-2.95, -0.63, 39.95], [-3.82, -3.16, 39.93], [-1.75, 2.8, 37.46], [-2.63, 0.28, 37.48], [-4.94, 0.05, 36.21], [-5.81, -2.48, 36.2], [-6.11, -3.37, 33.71], [-0.65, -0.46, 33.7], [-3.09, -1.04, 32.99], [-3.88, -3.36, 32.38], [-5.9, 3.67, 51.8], [-6.69, 1.43, 52.66], [-2.56, 6.93, 51.28], [-3.46, 4.33, 51.17], [-3.75, 3.45, 48.66], [-4.63, 0.93, 48.76], [-6.92, 0.74, 47.45], [-1.44, 3.72, 47.43], [-5.73, 4.18, 44.96], [-6.61, 1.65, 44.98], [-2.55, 6.93, 43.7], [-3.42, 4.4, 43.68], [-3.74, 3.49, 41.21], [-4.62, 0.97, 41.23], [-6.92, 0.74, 39.95], [-1.44, 3.72, 39.93], [-5.73, 4.18, 37.46], [-6.61, 1.65, 37.48], [-2.55, 6.93, 36.2], [-3.43, 4.41, 36.2], [-3.75, 3.5, 33.73], [-4.66, 0.92, 33.7], [-7.09, 0.3, 32.93], [-1.54, 3.47, 32.37]], "relaxed_positions_A": [[-3.18, -1.83, 7.82], [-3.18, 0.01, 9.38], [-3.18, -1.82, 10.93], [-4.77, -2.75, 13.97], [-4.77, -0.92, 15.52], [-4.77, -2.75, 17.08], [-4.77, -0.92, 20.17], [-3.18, -1.83, 21.72], [-4.77, -0.92, 23.28], [-3.17, -1.84, 26.32], [-3.17, -0.0, 27.87], [-3.17, -1.83, 29.42], [-4.77, 0.93, 7.82], [-4.77, 2.76, 9.38], [-4.77, 0.93, 10.93], [-6.36, 0.0, 13.97], [-6.36, 1.83, 15.52], [-6.36, 0.0, 17.08], [-6.36, 1.83, 20.17], [-4.77, 0.92, 21.72], [-6.36, 1.83, 23.28], [-4.77, 0.91, 26.32], [-4.77, 2.74, 27.87], [-4.76, 0.91, 29.43], [-1.59, 0.93, 7.82], [-1.59, 2.76, 9.38], [-1.59, 0.93, 10.93], [-3.18, 0.0, 13.97], [-3.18, 1.83, 15.52], [-3.18, 0.0, 17.08], [-3.18, 1.83, 20.17], [-1.59, 0.92, 21.72], [-3.18, 1.83, 23.28], [-1.59, 0.92, 26.32], [-1.58, 2.74, 27.88], [-1.58, 0.91, 29.44], [-3.18, 3.68, 7.82], [-3.18, 5.51, 9.38], [-3.18, 3.68, 10.93], [-4.77, 2.75, 13.97], [-4.77, 4.59, 15.52], [-4.77, 2.75, 17.08], [-4.77, 4.59, 20.17], [-3.18, 3.67, 21.72], [-4.77, 4.59, 23.28], [-3.17, 3.66, 26.32], [-3.17, 5.49, 27.88], [-3.19, 3.66, 29.43], [-6.36, 3.68, 7.82], [-4.77, -2.74, 9.38], [-6.36, 3.68, 10.93], [0.0, 0.0, 13.97], [-6.36, -3.67, 15.52], [-7.94, 2.75, 17.08], [-6.36, -3.67, 20.17], [-6.36, 3.67, 21.72], [-6.36, -3.67, 23.28], [-6.35, 3.66, 26.31], [-4.76, -2.77, 27.87], [-6.36, 3.65, 29.42], [-6.36, -1.83, 7.82], [-6.36, 0.01, 9.38], [-6.36, -1.82, 10.93], [-1.59, 2.75, 13.97], [-1.59, 4.59, 15.52], [-1.59, 2.75, 17.08], [-1.59, 4.59, 20.17], [-6.36, -1.83, 21.72], [-1.59, 4.59, 23.28], [-6.35, -1.85, 26.32], [-6.35, -0.01, 27.88], [-6.33, -1.85, 29.43], [-1.59, 6.43, 7.82], [-0.0, 0.01, 9.38], [-1.59, 6.43, 10.93], [-3.18, 5.5, 13.97], [-1.59, -0.92, 15.52], [-3.18, 5.5, 17.08], [-1.59, -0.92, 20.17], [-1.59, 6.42, 21.72], [-1.59, -0.92, 23.28], [-1.58, 6.41, 26.33], [-1.59, 8.24, 27.87], [-1.58, 6.41, 29.44], [-1.94, 2.3, 51.81], [-2.72, 0.05, 52.67], [-4.94, 0.05, 51.29], [-5.84, -2.55, 51.18], [-6.14, -3.43, 48.68], [-0.66, -0.44, 48.77], [-2.95, -0.63, 47.46], [-3.82, -3.16, 47.45], [-1.76, 2.81, 44.98], [-2.64, 0.28, 44.99], [-4.94, 0.06, 43.71], [-5.81, -2.47, 43.69], [-6.13, -3.39, 41.22], [-0.65, -0.41, 41.24], [-2.95, -0.63, 39.96], [-3.82, -3.16, 39.94], [-1.76, 2.81, 37.47], [-2.64, 0.28, 37.49], [-4.94, 0.05, 36.21], [-5.81, -2.47, 36.22], [-6.12, -3.38, 33.74], [-0.66, -0.45, 33.7], [-3.1, -1.05, 33.02], [-3.89, -3.37, 32.4], [-5.91, 3.68, 51.81], [-6.69, 1.43, 52.67], [-2.56, 6.93, 51.29], [-3.46, 4.33, 51.18], [-3.76, 3.45, 48.68], [-4.63, 0.93, 48.77], [-6.92, 0.74, 47.46], [-1.44, 3.72, 47.45], [-5.73, 4.18, 44.98], [-6.61, 1.65, 44.99], [-2.55, 6.93, 43.71], [-3.43, 4.41, 43.69], [-3.74, 3.49, 41.22], [-4.62, 0.97, 41.24], [-6.92, 0.74, 39.96], [-1.44, 3.72, 39.94], [-5.73, 4.18, 37.47], [-6.61, 1.65, 37.49], [-2.55, 6.94, 36.21], [-3.43, 4.41, 36.22], [-3.75, 3.49, 33.75], [-4.66, 0.92, 33.7], [-7.1, 0.3, 32.95], [-1.54, 3.47, 32.39]], "largest_force_eV_per_A": 0.035}, "run_times": ["structure search with the learned potential PET-MAD and D3 (132 atoms): 115 s on 16 vCPUs (Intel Xeon).", "r²SCAN+rVV10 potentials and edges of a bulk crystal in our DFT code, 2 runs (3 to 4 atoms): 6 to 9 s each on 16 vCPUs (AMD EPYC).", "HSE06 band edges of a bulk crystal in our DFT code, 2 runs (3 to 4 atoms): 17 to 26 s each on 16 vCPUs (AMD EPYC, Intel Xeon).", "r²SCAN+rVV10 relaxation of a slab in our DFT code, 3 runs (48 to 132 atoms): 24 to 151 s each on 16 vCPUs (AMD EPYC).", "r²SCAN+rVV10 single point of a slab in our DFT code, 3 runs (48 to 132 atoms): 91 to 366 s each on 16 vCPUs (Intel Xeon)."]}